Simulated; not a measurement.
{"series": "Thermal ALD on CoSi(100) with SiH3Cl", "what_changes": "the metal's precursor", "about": "These values are gathered from the members' own records, and the series may have further members that aren't given here. A pair of members is compared in the methods that have both. The methods disagree on it if two put it in opposite orders, each by more than any stated margin, and it's otherwise too close to tell if one is within that margin. Signs are counted likewise. A percentage is null where the mean size is within the margin. Agreement between methods doesn't show that they're right.", "quantities": [{"quantity": "the lowest temperature at which the precursor by itself goes on depositing its metal, or a carbide, nitride, oxide or phosphide of it, in K", "methods_and_checks": ["Our own mean-field simulations of thermal ALD on one face of the film, every 25 °C from 50 to 650 °C, with rate constants from plane-wave DFT: rev-vdW-DF2's structures and vibrations, and each functional's single points. Doses are 10 Pa of the precursor for 2 s and 100 Pa of each co-reactant for 10 s. optB88-vdW is close kin to rev-vdW-DF2, and RPBE has no dispersion, which can give a molecule a false barrier to landing. The model has only the film's own surface and buries free carbon only where a quantity says so, so it can miss the decomposition that ends a real window. It assumes that by-products never return, so that an uphill cycle can run, that a dose of Si or B limits itself, and that just one layer of a compound film can react in a cycle, and mixes freely. It also assumes that H and a co-reactant's own species don't crowd the precursor's, though in DFT's layers they do. Many windows rest on that, so a note gives rev-vdW-DF2's value with shared crowding where it differs. Each cycle has its own list of steps, whose choice can change a carbon-bearing precursor's growth hundreds of times, and decide whether there is any. A full layer can jam, since a step's products need their whole size in it, which can give a false lack of growth. Growth can be very sensitive to those sizes: making one residue 7% smaller cut one cycle's a hundredfold, and giving fragments that differ only in H their own sizes, in place of one, moved some onsets by over 200 K, in several functionals alike. Growth counts as the film's where it's near its composition, the precursor doesn't go on depositing with its residues, and no one foreign solid stays favoured, with over one atom a nm² of its foreign elements on the face, through all the doses (in unlimited growth, the precursor's) of the last cycle, or of most of the last ones where they swing. One usually is after some dose, so a real film may be impure. Growth doesn't count as self-limited where a longer dose of the precursor, or of a co-reactant with Al or Zn, was found to raise the deposit steeply, to several layers. All four functionals put every checked deposition from a halide, a carbonyl or RuO4 too far uphill, by about half of its enthalpy's mean size, so a lack of growth, or etching, may be false even where they agree. This model missed our pass mark against published processes (70% of each outcome right, and temperatures within 50 K, better than guessing their median and 75% in order). So did an earlier version, whose cases guided its changes. It ran at its own doses, on flat faces, and is fitted to no case, but wasn't built blind to any. Growth counted, self-limited or not, at any temperature that the paper tried, unless one foreign solid stayed favoured. The figures are rev-vdW-DF2's. Its new cases are too few for a pass. Of 6 processes that grew the metal, it grew it in 3, but all of those are just old cases with one more dose. In 6 that grew an oxide or a nitride, it grew no metal, but nothing else either. For 7 precursors, its temperatures of decomposition were a mean 219 K from the published ones (42% of the absolute temperature; +162 K with its sign), or 120 K (23%; +40 K) if their carbon can become graphite, against 85 K for guessing their median. Many of the published ones are only upper bounds, and one is disputed. On the old cases, which are no test of the changes, it grew the metal in 19 of the 24 that did (RPBE in 4, and rev-vdW-DF2 in 2 if every adsorbate crowds every other), and wrongly in 3 of the 11 that didn't. It was off by 78 K (16%; +58 K) in 18 lowest reported temperatures of growth, against 47 K for guessing, and by 267 K (50%; +255 K) in 8 of decomposition, or 126 K (24%; +37 K) with graphite, against 86 K. Temperatures outside 50 to 650 °C count as those ends, and without graphite 9 of the 15 precursors didn't decompose below 650 °C. Most of the processes that grew the metal burn the ligands of Ru, Rh or Ir, and none confirms the model's growth from a chloride, or of a silicide or an aluminide. The model also missed our pass mark on published processes for Co, Cu, Ni, Pt, W and four nitrides, with no silicide or aluminide among them. They were listed beforehand, but the model was then changed after runs on closely related cycles, and a few weren't calculated. In rev-vdW-DF2 it grew the metal in 13 of 15 that did (7 if every adsorbate crowds every other, and 4 in RPBE), though two of those were only a Cu precursor's own decomposition. The count stayed at 13 until more of nitrogen's steps were added, which made it 14, but that came after these results had been seen, so the gain is no test. It grew the metal in just 2 of 12 more that had been set aside as poorer tests. It grew a conducting nitride in 2 of 10 that did, and only from 450 °C. Of 28 that gave an oxide, another nitride or nothing, it wrongly grew the conductor in 11 (4 with that crowding), and nothing in 14. With O₂ or O₃ as the only co-reactant, all 12 processes of Co, Cu, Ni and W really gave oxides, but it gave the metal in 7. It was off by a mean 122 K (23% of the absolute temperature; +89 K with its sign) in 11 lowest reported temperatures of growth, most of all on the nitrides, against 79 K for guessing their median. In 11 temperatures of decomposition, many only bounds and none on Cu or Ni, it was off by 264 K (51%; +264 K), or 135 K (26%; +84 K) with graphite, against 66 K. Those figures count as 650 °C the 2 that didn't grow below that, and the 7 that didn't decompose (1 with graphite)."], "members": [{"member": "Co(CH2CHCH2)(CO)3", "note": "Any metal from the precursor by itself grows at this compound face's rates, though it would soon cover the face, so such growth may be false. At 250 °C in rev-vdW-DF2 the deposit rises in step with the precursor's dose, though the precursor alone deposits almost nothing. That run has only the shared steps, and may crowd the precursor's own O, N or Si differently, so either result may be false. The precursor's carbon has no sink in the model's main runs, so any that stays shuts the face, and limits the growth by assumption. A lack of deposition by the precursor alone, or a window's upper end, is therefore no sign that it's stable. In the other limit, if its carbon can also become graphite with no barrier, which may be too easy, the precursor alone first goes on depositing at 200 °C in rev-vdW-DF2. Only bare C atoms and chains become graphite, so any other fragments can jam the face, and delay that by over 100 K.", "rev-vdW-DF2": 548.0, "optB88-vdW": 473.0, "RPBE": 548.0}, {"member": "Co(CO)3(NO)", "note": "Any metal from the precursor by itself grows at this compound face's rates, though it would soon cover the face, so such growth may be false. The precursor's carbon has no sink in the model's main runs, so any that stays shuts the face, and limits the growth by assumption. A lack of deposition by the precursor alone, or a window's upper end, is therefore no sign that it's stable. In the other limit, if its carbon can also become graphite with no barrier, which may be too easy, the precursor alone first goes on depositing at 200 °C in rev-vdW-DF2. Only bare C atoms and chains become graphite, so any other fragments can jam the face, and delay that by over 100 K. Near or below the simulated amounts of O*, DFT's layers rebuild the face or react, so their saturation is unsure, and a real face may go on reacting.", "rev-vdW-DF2": 473.0, "RPBE": 598.0}, {"member": "Co(Me-amd)2", "note": "Perhaps lower in rev-vdW-DF2, optB88-vdW and RPBE. With shared crowding, 348 K. Any metal from the precursor by itself grows at this compound face's rates, though it would soon cover the face, so such growth may be false. As the precursor lands, a ligand already lets go of much of its hold on the metal, so its binding includes that, and its first barriers aren't those of the whole molecule. Whether a search finds such a form is partly chance, and can make similar precursors' binding differ by over 2 eV. The precursor's carbon has no sink in the model's main runs, so any that stays shuts the face, and limits the growth by assumption. A lack of deposition by the precursor alone, or a window's upper end, is therefore no sign that it's stable. In the other limit, if its carbon can also become graphite with no barrier, which may be too easy, the precursor alone first goes on depositing at 50 °C in rev-vdW-DF2. Only bare C atoms and chains become graphite, so any other fragments can jam the face, and delay that by over 100 K. Each functional takes free Co(Me-amd)2 at its own lowest spin, with 1 unpaired electron in rev-vdW-DF2, but 3 in r²SCAN+rVV10. On the face they all began from rev-vdW-DF2's spin, so one that favours another may bind it too weakly, by up to several tenths of an eV.", "rev-vdW-DF2": 323.0, "optB88-vdW": 323.0, "RPBE": 323.0}, {"member": "Co(acac)2", "note": "No temperature can be given in r²SCAN+rVV10, optB88-vdW and RPBE. With shared crowding, 648 K. Any metal from the precursor by itself grows at this compound face's rates, though it would soon cover the face, so such growth may be false. The precursor's carbon has no sink in the model's main runs, so any that stays shuts the face, and limits the growth by assumption. A lack of deposition by the precursor alone, or a window's upper end, is therefore no sign that it's stable. In the other limit, if its carbon can also become graphite with no barrier, which may be too easy, the precursor alone still stops up to 650 °C in rev-vdW-DF2. Other residues, or fragments that don't reach bare C, can still shut the face, so that is no sign of stability either. Each functional takes free Co(acac)2 at its own lowest spin, with 1 unpaired electron in rev-vdW-DF2, but 3 in r²SCAN+rVV10. On the face they all began from rev-vdW-DF2's spin, so one that favours another may bind it too weakly, by up to several tenths of an eV.", "rev-vdW-DF2": 773.0}, {"member": "Co(acac)3", "note": "No temperature can be given in rev-vdW-DF2, r²SCAN+rVV10, optB88-vdW and RPBE. The precursor's carbon has no sink in the model's main runs, so any that stays shuts the face, and limits the growth by assumption. A lack of deposition by the precursor alone, or a window's upper end, is therefore no sign that it's stable. In the other limit, if its carbon can also become graphite with no barrier, which may be too easy, the precursor alone first goes on depositing at 325 °C in rev-vdW-DF2. Only bare C atoms and chains become graphite, so any other fragments can jam the face, and delay that by over 100 K."}, {"member": "Co(iPr-amd)2", "note": "No temperature can be given in r²SCAN+rVV10 and RPBE. Any metal from the precursor by itself grows at this compound face's rates, though it would soon cover the face, so such growth may be false. As the precursor lands, a ligand already lets go of much of its hold on the metal, so its binding includes that, and its first barriers aren't those of the whole molecule. Whether a search finds such a form is partly chance, and can make similar precursors' binding differ by over 2 eV. The precursor's carbon has no sink in the model's main runs, so any that stays shuts the face, and limits the growth by assumption. A lack of deposition by the precursor alone, or a window's upper end, is therefore no sign that it's stable. In the other limit, if its carbon can also become graphite with no barrier, which may be too easy, the precursor alone first goes on depositing at 100 °C in rev-vdW-DF2. Only bare C atoms and chains become graphite, so any other fragments can jam the face, and delay that by over 100 K. Each functional takes free Co(iPr-amd)2 at its own lowest spin, with 1 unpaired electron in rev-vdW-DF2, but 3 in r²SCAN+rVV10 and 3 in RPBE. On the face they all began from rev-vdW-DF2's spin, so one that favours another may bind it too weakly, by up to several tenths of an eV.", "rev-vdW-DF2": 373.0, "optB88-vdW": 598.0}, {"member": "Co(iPr-dad)2", "note": "No temperature can be given in rev-vdW-DF2, r²SCAN+rVV10, optB88-vdW and RPBE. With shared crowding, 898 K. At 525 °C in optB88-vdW the deposit rises in step with the precursor's dose, though the precursor alone deposits almost nothing. That run has only the shared steps, and may crowd the precursor's own O, N or Si differently, so either result may be false. The precursor's carbon has no sink in the model's main runs, so any that stays shuts the face, and limits the growth by assumption. A lack of deposition by the precursor alone, or a window's upper end, is therefore no sign that it's stable. In the other limit, if its carbon can also become graphite with no barrier, which may be too easy, the precursor alone first goes on depositing at 275 °C in rev-vdW-DF2. Only bare C atoms and chains become graphite, so any other fragments can jam the face, and delay that by over 100 K."}, {"member": "Co(tmeda)Cl2", "note": "No temperature can be given in r²SCAN+rVV10 and RPBE. Any metal from the precursor by itself grows at this compound face's rates, though it would soon cover the face, so such growth may be false. As the precursor lands, a ligand already lets go of much of its hold on the metal, so its binding includes that, and its first barriers aren't those of the whole molecule. Whether a search finds such a form is partly chance, and can make similar precursors' binding differ by over 2 eV. The precursor's carbon has no sink in the model's main runs, so any that stays shuts the face, and limits the growth by assumption. A lack of deposition by the precursor alone, or a window's upper end, is therefore no sign that it's stable. In the other limit, if its carbon can also become graphite with no barrier, which may be too easy, the precursor alone first goes on depositing at 525 °C in rev-vdW-DF2. Only bare C atoms and chains become graphite, so any other fragments can jam the face, and delay that by over 100 K.", "rev-vdW-DF2": 798.0, "optB88-vdW": 823.0}, {"member": "Co2(CO)8", "note": "Perhaps lower in RPBE. Any metal from the precursor by itself grows at this compound face's rates, though it would soon cover the face, so such growth may be false. The precursor's carbon has no sink in the model's main runs, so any that stays shuts the face, and limits the growth by assumption. A lack of deposition by the precursor alone, or a window's upper end, is therefore no sign that it's stable. In the other limit, if its carbon can also become graphite with no barrier, which may be too easy, the precursor alone first goes on depositing at 125 °C in rev-vdW-DF2. Only bare C atoms and chains become graphite, so any other fragments can jam the face, and delay that by over 100 K.", "rev-vdW-DF2": 398.0, "optB88-vdW": 398.0, "RPBE": 323.0}, {"member": "CoCl2", "note": "None up to 923 K in r²SCAN+rVV10 and RPBE. For this halide the functionals may err downhill. rev-vdW-DF2's enthalpy of 1/2 [CoCl2]2(g) → Co(s) + Cl2(g) at 25 °C is 0.99 eV, 40% under ωB97M-V's 1.66 (which uses the metal's measured sublimation), and optB88-vdW's is near it. So their growth, above all by the precursor alone, may be false or begin too cold. Any metal from the precursor by itself grows at this compound face's rates, though it would soon cover the face, so such growth may be false. In rev-vdW-DF2 CoCl2's dose is over 10,000 times its vapour pressure at 50 to 225 °C, so it would probably just condense there. The model doesn't let it, so any growth there may be false.", "optB88-vdW": 648.0}, {"member": "CoCp(CO)2", "note": "No temperature can be given in r²SCAN+rVV10 and RPBE. With shared crowding, 748 K. Any metal from the precursor by itself grows at this compound face's rates, though it would soon cover the face, so such growth may be false. The precursor's carbon has no sink in the model's main runs, so any that stays shuts the face, and limits the growth by assumption. A lack of deposition by the precursor alone, or a window's upper end, is therefore no sign that it's stable. In the other limit, if its carbon can also become graphite with no barrier, which may be too easy, the precursor alone first goes on depositing at 425 °C in rev-vdW-DF2. Only bare C atoms and chains become graphite, so any other fragments can jam the face, and delay that by over 100 K.", "rev-vdW-DF2": 848.0, "optB88-vdW": 748.0}, {"member": "CoCp2", "note": "No temperature can be given in rev-vdW-DF2, r²SCAN+rVV10 and RPBE. With shared crowding, 723 K. Any metal from the precursor by itself grows at this compound face's rates, though it would soon cover the face, so such growth may be false. The precursor's carbon has no sink in the model's main runs, so any that stays shuts the face, and limits the growth by assumption. A lack of deposition by the precursor alone, or a window's upper end, is therefore no sign that it's stable. In the other limit, if its carbon can also become graphite with no barrier, which may be too easy, the precursor alone first goes on depositing at 400 °C in rev-vdW-DF2. Only bare C atoms and chains become graphite, so any other fragments can jam the face, and delay that by over 100 K.", "optB88-vdW": 798.0}, {"member": "CoH(PF3)4", "note": "None up to 923 K in RPBE. With shared crowding, 873 K. Any metal from the precursor by itself grows at this compound face's rates, though it would soon cover the face, so such growth may be false.", "rev-vdW-DF2": 823.0, "optB88-vdW": 748.0}]}, {"quantity": "the lowest temperature at which one dose of the precursor by itself leaves a C atom a nm² in broken ligands, in K", "methods_and_checks": ["Our own mean-field simulations of thermal ALD on one face of the film, every 25 °C from 50 to 650 °C, with rate constants from plane-wave DFT: rev-vdW-DF2's structures and vibrations, and each functional's single points. Doses are 10 Pa of the precursor for 2 s and 100 Pa of each co-reactant for 10 s. optB88-vdW is close kin to rev-vdW-DF2, and RPBE has no dispersion, which can give a molecule a false barrier to landing. The model has only the film's own surface and buries free carbon only where a quantity says so, so it can miss the decomposition that ends a real window. It assumes that by-products never return, so that an uphill cycle can run, that a dose of Si or B limits itself, and that just one layer of a compound film can react in a cycle, and mixes freely. It also assumes that H and a co-reactant's own species don't crowd the precursor's, though in DFT's layers they do. Many windows rest on that, so a note gives rev-vdW-DF2's value with shared crowding where it differs. Each cycle has its own list of steps, whose choice can change a carbon-bearing precursor's growth hundreds of times, and decide whether there is any. A full layer can jam, since a step's products need their whole size in it, which can give a false lack of growth. Growth can be very sensitive to those sizes: making one residue 7% smaller cut one cycle's a hundredfold, and giving fragments that differ only in H their own sizes, in place of one, moved some onsets by over 200 K, in several functionals alike. Growth counts as the film's where it's near its composition, the precursor doesn't go on depositing with its residues, and no one foreign solid stays favoured, with over one atom a nm² of its foreign elements on the face, through all the doses (in unlimited growth, the precursor's) of the last cycle, or of most of the last ones where they swing. One usually is after some dose, so a real film may be impure. Growth doesn't count as self-limited where a longer dose of the precursor, or of a co-reactant with Al or Zn, was found to raise the deposit steeply, to several layers. All four functionals put every checked deposition from a halide, a carbonyl or RuO4 too far uphill, by about half of its enthalpy's mean size, so a lack of growth, or etching, may be false even where they agree. This model missed our pass mark against published processes (70% of each outcome right, and temperatures within 50 K, better than guessing their median and 75% in order). So did an earlier version, whose cases guided its changes. It ran at its own doses, on flat faces, and is fitted to no case, but wasn't built blind to any. Growth counted, self-limited or not, at any temperature that the paper tried, unless one foreign solid stayed favoured. The figures are rev-vdW-DF2's. Its new cases are too few for a pass. Of 6 processes that grew the metal, it grew it in 3, but all of those are just old cases with one more dose. In 6 that grew an oxide or a nitride, it grew no metal, but nothing else either. For 7 precursors, its temperatures of decomposition were a mean 219 K from the published ones (42% of the absolute temperature; +162 K with its sign), or 120 K (23%; +40 K) if their carbon can become graphite, against 85 K for guessing their median. Many of the published ones are only upper bounds, and one is disputed. On the old cases, which are no test of the changes, it grew the metal in 19 of the 24 that did (RPBE in 4, and rev-vdW-DF2 in 2 if every adsorbate crowds every other), and wrongly in 3 of the 11 that didn't. It was off by 78 K (16%; +58 K) in 18 lowest reported temperatures of growth, against 47 K for guessing, and by 267 K (50%; +255 K) in 8 of decomposition, or 126 K (24%; +37 K) with graphite, against 86 K. Temperatures outside 50 to 650 °C count as those ends, and without graphite 9 of the 15 precursors didn't decompose below 650 °C. Most of the processes that grew the metal burn the ligands of Ru, Rh or Ir, and none confirms the model's growth from a chloride, or of a silicide or an aluminide. The model also missed our pass mark on published processes for Co, Cu, Ni, Pt, W and four nitrides, with no silicide or aluminide among them. They were listed beforehand, but the model was then changed after runs on closely related cycles, and a few weren't calculated. In rev-vdW-DF2 it grew the metal in 13 of 15 that did (7 if every adsorbate crowds every other, and 4 in RPBE), though two of those were only a Cu precursor's own decomposition. The count stayed at 13 until more of nitrogen's steps were added, which made it 14, but that came after these results had been seen, so the gain is no test. It grew the metal in just 2 of 12 more that had been set aside as poorer tests. It grew a conducting nitride in 2 of 10 that did, and only from 450 °C. Of 28 that gave an oxide, another nitride or nothing, it wrongly grew the conductor in 11 (4 with that crowding), and nothing in 14. With O₂ or O₃ as the only co-reactant, all 12 processes of Co, Cu, Ni and W really gave oxides, but it gave the metal in 7. It was off by a mean 122 K (23% of the absolute temperature; +89 K with its sign) in 11 lowest reported temperatures of growth, most of all on the nitrides, against 79 K for guessing their median. In 11 temperatures of decomposition, many only bounds and none on Cu or Ni, it was off by 264 K (51%; +264 K), or 135 K (26%; +84 K) with graphite, against 66 K. Those figures count as 650 °C the 2 that didn't grow below that, and the 7 that didn't decompose (1 with graphite)."], "members": [{"member": "Co(CH2CHCH2)(CO)3", "note": "Any metal from the precursor by itself grows at this compound face's rates, though it would soon cover the face, so such growth may be false. At 250 °C in rev-vdW-DF2 the deposit rises in step with the precursor's dose, though the precursor alone deposits almost nothing. That run has only the shared steps, and may crowd the precursor's own O, N or Si differently, so either result may be false. The precursor's carbon has no sink in the model's main runs, so any that stays shuts the face, and limits the growth by assumption. A lack of deposition by the precursor alone, or a window's upper end, is therefore no sign that it's stable. In the other limit, if its carbon can also become graphite with no barrier, which may be too easy, the precursor alone first goes on depositing at 200 °C in rev-vdW-DF2. Only bare C atoms and chains become graphite, so any other fragments can jam the face, and delay that by over 100 K.", "rev-vdW-DF2": 398.0, "r²SCAN+rVV10": 423.0, "optB88-vdW": 398.0, "RPBE": 398.0}, {"member": "Co(CO)3(NO)", "note": "None up to 923 K in rev-vdW-DF2, r²SCAN+rVV10, optB88-vdW and RPBE. Any metal from the precursor by itself grows at this compound face's rates, though it would soon cover the face, so such growth may be false. The precursor's carbon has no sink in the model's main runs, so any that stays shuts the face, and limits the growth by assumption. A lack of deposition by the precursor alone, or a window's upper end, is therefore no sign that it's stable. In the other limit, if its carbon can also become graphite with no barrier, which may be too easy, the precursor alone first goes on depositing at 200 °C in rev-vdW-DF2. Only bare C atoms and chains become graphite, so any other fragments can jam the face, and delay that by over 100 K. Near or below the simulated amounts of O*, DFT's layers rebuild the face or react, so their saturation is unsure, and a real face may go on reacting."}, {"member": "Co(Me-amd)2", "note": "Perhaps lower in rev-vdW-DF2, r²SCAN+rVV10 and optB88-vdW. Any metal from the precursor by itself grows at this compound face's rates, though it would soon cover the face, so such growth may be false. As the precursor lands, a ligand already lets go of much of its hold on the metal, so its binding includes that, and its first barriers aren't those of the whole molecule. Whether a search finds such a form is partly chance, and can make similar precursors' binding differ by over 2 eV. The precursor's carbon has no sink in the model's main runs, so any that stays shuts the face, and limits the growth by assumption. A lack of deposition by the precursor alone, or a window's upper end, is therefore no sign that it's stable. In the other limit, if its carbon can also become graphite with no barrier, which may be too easy, the precursor alone first goes on depositing at 50 °C in rev-vdW-DF2. Only bare C atoms and chains become graphite, so any other fragments can jam the face, and delay that by over 100 K. Each functional takes free Co(Me-amd)2 at its own lowest spin, with 1 unpaired electron in rev-vdW-DF2, but 3 in r²SCAN+rVV10. On the face they all began from rev-vdW-DF2's spin, so one that favours another may bind it too weakly, by up to several tenths of an eV.", "rev-vdW-DF2": 323.0, "r²SCAN+rVV10": 323.0, "optB88-vdW": 323.0, "RPBE": 348.0}, {"member": "Co(acac)2", "note": "None up to 923 K in RPBE. Perhaps lower in rev-vdW-DF2, r²SCAN+rVV10 and optB88-vdW. Any metal from the precursor by itself grows at this compound face's rates, though it would soon cover the face, so such growth may be false. The precursor's carbon has no sink in the model's main runs, so any that stays shuts the face, and limits the growth by assumption. A lack of deposition by the precursor alone, or a window's upper end, is therefore no sign that it's stable. In the other limit, if its carbon can also become graphite with no barrier, which may be too easy, the precursor alone still stops up to 650 °C in rev-vdW-DF2. Other residues, or fragments that don't reach bare C, can still shut the face, so that is no sign of stability either. Each functional takes free Co(acac)2 at its own lowest spin, with 1 unpaired electron in rev-vdW-DF2, but 3 in r²SCAN+rVV10. On the face they all began from rev-vdW-DF2's spin, so one that favours another may bind it too weakly, by up to several tenths of an eV.", "rev-vdW-DF2": 323.0, "r²SCAN+rVV10": 323.0, "optB88-vdW": 323.0}, {"member": "Co(acac)3", "note": "None up to 923 K in RPBE. Perhaps lower in rev-vdW-DF2, r²SCAN+rVV10 and optB88-vdW. The precursor's carbon has no sink in the model's main runs, so any that stays shuts the face, and limits the growth by assumption. A lack of deposition by the precursor alone, or a window's upper end, is therefore no sign that it's stable. In the other limit, if its carbon can also become graphite with no barrier, which may be too easy, the precursor alone first goes on depositing at 325 °C in rev-vdW-DF2. Only bare C atoms and chains become graphite, so any other fragments can jam the face, and delay that by over 100 K.", "rev-vdW-DF2": 323.0, "r²SCAN+rVV10": 323.0, "optB88-vdW": 323.0}, {"member": "Co(iPr-amd)2", "note": "None up to 923 K in RPBE. Perhaps lower in rev-vdW-DF2, r²SCAN+rVV10 and optB88-vdW. Any metal from the precursor by itself grows at this compound face's rates, though it would soon cover the face, so such growth may be false. As the precursor lands, a ligand already lets go of much of its hold on the metal, so its binding includes that, and its first barriers aren't those of the whole molecule. Whether a search finds such a form is partly chance, and can make similar precursors' binding differ by over 2 eV. The precursor's carbon has no sink in the model's main runs, so any that stays shuts the face, and limits the growth by assumption. A lack of deposition by the precursor alone, or a window's upper end, is therefore no sign that it's stable. In the other limit, if its carbon can also become graphite with no barrier, which may be too easy, the precursor alone first goes on depositing at 100 °C in rev-vdW-DF2. Only bare C atoms and chains become graphite, so any other fragments can jam the face, and delay that by over 100 K. Each functional takes free Co(iPr-amd)2 at its own lowest spin, with 1 unpaired electron in rev-vdW-DF2, but 3 in r²SCAN+rVV10 and 3 in RPBE. On the face they all began from rev-vdW-DF2's spin, so one that favours another may bind it too weakly, by up to several tenths of an eV.", "rev-vdW-DF2": 323.0, "r²SCAN+rVV10": 323.0, "optB88-vdW": 323.0}, {"member": "Co(iPr-dad)2", "note": "None up to 923 K in RPBE. Perhaps lower in rev-vdW-DF2, r²SCAN+rVV10 and optB88-vdW. At 525 °C in optB88-vdW the deposit rises in step with the precursor's dose, though the precursor alone deposits almost nothing. That run has only the shared steps, and may crowd the precursor's own O, N or Si differently, so either result may be false. The precursor's carbon has no sink in the model's main runs, so any that stays shuts the face, and limits the growth by assumption. A lack of deposition by the precursor alone, or a window's upper end, is therefore no sign that it's stable. In the other limit, if its carbon can also become graphite with no barrier, which may be too easy, the precursor alone first goes on depositing at 275 °C in rev-vdW-DF2. Only bare C atoms and chains become graphite, so any other fragments can jam the face, and delay that by over 100 K.", "rev-vdW-DF2": 323.0, "r²SCAN+rVV10": 323.0, "optB88-vdW": 323.0}, {"member": "Co(tmeda)Cl2", "note": "None up to 923 K in RPBE. Any metal from the precursor by itself grows at this compound face's rates, though it would soon cover the face, so such growth may be false. As the precursor lands, a ligand already lets go of much of its hold on the metal, so its binding includes that, and its first barriers aren't those of the whole molecule. Whether a search finds such a form is partly chance, and can make similar precursors' binding differ by over 2 eV. The precursor's carbon has no sink in the model's main runs, so any that stays shuts the face, and limits the growth by assumption. A lack of deposition by the precursor alone, or a window's upper end, is therefore no sign that it's stable. In the other limit, if its carbon can also become graphite with no barrier, which may be too easy, the precursor alone first goes on depositing at 525 °C in rev-vdW-DF2. Only bare C atoms and chains become graphite, so any other fragments can jam the face, and delay that by over 100 K.", "rev-vdW-DF2": 423.0, "optB88-vdW": 473.0}, {"member": "Co2(CO)8", "note": "None up to 923 K in rev-vdW-DF2, r²SCAN+rVV10, optB88-vdW and RPBE. Any metal from the precursor by itself grows at this compound face's rates, though it would soon cover the face, so such growth may be false. The precursor's carbon has no sink in the model's main runs, so any that stays shuts the face, and limits the growth by assumption. A lack of deposition by the precursor alone, or a window's upper end, is therefore no sign that it's stable. In the other limit, if its carbon can also become graphite with no barrier, which may be too easy, the precursor alone first goes on depositing at 125 °C in rev-vdW-DF2. Only bare C atoms and chains become graphite, so any other fragments can jam the face, and delay that by over 100 K."}, {"member": "CoCp(CO)2", "note": "Perhaps lower in rev-vdW-DF2, r²SCAN+rVV10, optB88-vdW and RPBE. Any metal from the precursor by itself grows at this compound face's rates, though it would soon cover the face, so such growth may be false. The precursor's carbon has no sink in the model's main runs, so any that stays shuts the face, and limits the growth by assumption. A lack of deposition by the precursor alone, or a window's upper end, is therefore no sign that it's stable. In the other limit, if its carbon can also become graphite with no barrier, which may be too easy, the precursor alone first goes on depositing at 425 °C in rev-vdW-DF2. Only bare C atoms and chains become graphite, so any other fragments can jam the face, and delay that by over 100 K.", "rev-vdW-DF2": 323.0, "r²SCAN+rVV10": 323.0, "optB88-vdW": 323.0, "RPBE": 323.0}, {"member": "CoCp2", "note": "Perhaps lower in rev-vdW-DF2, r²SCAN+rVV10 and optB88-vdW. Any metal from the precursor by itself grows at this compound face's rates, though it would soon cover the face, so such growth may be false. The precursor's carbon has no sink in the model's main runs, so any that stays shuts the face, and limits the growth by assumption. A lack of deposition by the precursor alone, or a window's upper end, is therefore no sign that it's stable. In the other limit, if its carbon can also become graphite with no barrier, which may be too easy, the precursor alone first goes on depositing at 400 °C in rev-vdW-DF2. Only bare C atoms and chains become graphite, so any other fragments can jam the face, and delay that by over 100 K.", "rev-vdW-DF2": 323.0, "r²SCAN+rVV10": 323.0, "optB88-vdW": 323.0, "RPBE": 848.0}]}, {"quantity": "the lowest temperature at which the precursor by itself goes on depositing if its carbon can also become graphite with no barrier, in K", "methods_and_checks": ["Our own mean-field simulations of thermal ALD on one face of the film, every 25 °C from 50 to 650 °C, with rate constants from plane-wave DFT: rev-vdW-DF2's structures and vibrations, and each functional's single points. Doses are 10 Pa of the precursor for 2 s and 100 Pa of each co-reactant for 10 s. optB88-vdW is close kin to rev-vdW-DF2, and RPBE has no dispersion, which can give a molecule a false barrier to landing. The model has only the film's own surface and buries free carbon only where a quantity says so, so it can miss the decomposition that ends a real window. It assumes that by-products never return, so that an uphill cycle can run, that a dose of Si or B limits itself, and that just one layer of a compound film can react in a cycle, and mixes freely. It also assumes that H and a co-reactant's own species don't crowd the precursor's, though in DFT's layers they do. Many windows rest on that, so a note gives rev-vdW-DF2's value with shared crowding where it differs. Each cycle has its own list of steps, whose choice can change a carbon-bearing precursor's growth hundreds of times, and decide whether there is any. A full layer can jam, since a step's products need their whole size in it, which can give a false lack of growth. Growth can be very sensitive to those sizes: making one residue 7% smaller cut one cycle's a hundredfold, and giving fragments that differ only in H their own sizes, in place of one, moved some onsets by over 200 K, in several functionals alike. Growth counts as the film's where it's near its composition, the precursor doesn't go on depositing with its residues, and no one foreign solid stays favoured, with over one atom a nm² of its foreign elements on the face, through all the doses (in unlimited growth, the precursor's) of the last cycle, or of most of the last ones where they swing. One usually is after some dose, so a real film may be impure. Growth doesn't count as self-limited where a longer dose of the precursor, or of a co-reactant with Al or Zn, was found to raise the deposit steeply, to several layers. All four functionals put every checked deposition from a halide, a carbonyl or RuO4 too far uphill, by about half of its enthalpy's mean size, so a lack of growth, or etching, may be false even where they agree. This model missed our pass mark against published processes (70% of each outcome right, and temperatures within 50 K, better than guessing their median and 75% in order). So did an earlier version, whose cases guided its changes. It ran at its own doses, on flat faces, and is fitted to no case, but wasn't built blind to any. Growth counted, self-limited or not, at any temperature that the paper tried, unless one foreign solid stayed favoured. The figures are rev-vdW-DF2's. Its new cases are too few for a pass. Of 6 processes that grew the metal, it grew it in 3, but all of those are just old cases with one more dose. In 6 that grew an oxide or a nitride, it grew no metal, but nothing else either. For 7 precursors, its temperatures of decomposition were a mean 219 K from the published ones (42% of the absolute temperature; +162 K with its sign), or 120 K (23%; +40 K) if their carbon can become graphite, against 85 K for guessing their median. Many of the published ones are only upper bounds, and one is disputed. On the old cases, which are no test of the changes, it grew the metal in 19 of the 24 that did (RPBE in 4, and rev-vdW-DF2 in 2 if every adsorbate crowds every other), and wrongly in 3 of the 11 that didn't. It was off by 78 K (16%; +58 K) in 18 lowest reported temperatures of growth, against 47 K for guessing, and by 267 K (50%; +255 K) in 8 of decomposition, or 126 K (24%; +37 K) with graphite, against 86 K. Temperatures outside 50 to 650 °C count as those ends, and without graphite 9 of the 15 precursors didn't decompose below 650 °C. Most of the processes that grew the metal burn the ligands of Ru, Rh or Ir, and none confirms the model's growth from a chloride, or of a silicide or an aluminide. The model also missed our pass mark on published processes for Co, Cu, Ni, Pt, W and four nitrides, with no silicide or aluminide among them. They were listed beforehand, but the model was then changed after runs on closely related cycles, and a few weren't calculated. In rev-vdW-DF2 it grew the metal in 13 of 15 that did (7 if every adsorbate crowds every other, and 4 in RPBE), though two of those were only a Cu precursor's own decomposition. The count stayed at 13 until more of nitrogen's steps were added, which made it 14, but that came after these results had been seen, so the gain is no test. It grew the metal in just 2 of 12 more that had been set aside as poorer tests. It grew a conducting nitride in 2 of 10 that did, and only from 450 °C. Of 28 that gave an oxide, another nitride or nothing, it wrongly grew the conductor in 11 (4 with that crowding), and nothing in 14. With O₂ or O₃ as the only co-reactant, all 12 processes of Co, Cu, Ni and W really gave oxides, but it gave the metal in 7. It was off by a mean 122 K (23% of the absolute temperature; +89 K with its sign) in 11 lowest reported temperatures of growth, most of all on the nitrides, against 79 K for guessing their median. In 11 temperatures of decomposition, many only bounds and none on Cu or Ni, it was off by 264 K (51%; +264 K), or 135 K (26%; +84 K) with graphite, against 66 K. Those figures count as 650 °C the 2 that didn't grow below that, and the 7 that didn't decompose (1 with graphite)."], "members": [{"member": "Co(CH2CHCH2)(CO)3", "note": "Any metal from the precursor by itself grows at this compound face's rates, though it would soon cover the face, so such growth may be false. At 250 °C in rev-vdW-DF2 the deposit rises in step with the precursor's dose, though the precursor alone deposits almost nothing. That run has only the shared steps, and may crowd the precursor's own O, N or Si differently, so either result may be false. The precursor's carbon has no sink in the model's main runs, so any that stays shuts the face, and limits the growth by assumption. A lack of deposition by the precursor alone, or a window's upper end, is therefore no sign that it's stable. In the other limit, if its carbon can also become graphite with no barrier, which may be too easy, the precursor alone first goes on depositing at 200 °C in rev-vdW-DF2. Only bare C atoms and chains become graphite, so any other fragments can jam the face, and delay that by over 100 K.", "rev-vdW-DF2": 473.0, "optB88-vdW": 473.0, "RPBE": 523.0}, {"member": "Co(CO)3(NO)", "note": "Any metal from the precursor by itself grows at this compound face's rates, though it would soon cover the face, so such growth may be false. The precursor's carbon has no sink in the model's main runs, so any that stays shuts the face, and limits the growth by assumption. A lack of deposition by the precursor alone, or a window's upper end, is therefore no sign that it's stable. In the other limit, if its carbon can also become graphite with no barrier, which may be too easy, the precursor alone first goes on depositing at 200 °C in rev-vdW-DF2. Only bare C atoms and chains become graphite, so any other fragments can jam the face, and delay that by over 100 K. Near or below the simulated amounts of O*, DFT's layers rebuild the face or react, so their saturation is unsure, and a real face may go on reacting.", "rev-vdW-DF2": 473.0, "r²SCAN+rVV10": 473.0, "RPBE": 598.0}, {"member": "Co(Me-amd)2", "note": "Perhaps lower in rev-vdW-DF2, optB88-vdW and RPBE. With shared crowding, 348 K. Any metal from the precursor by itself grows at this compound face's rates, though it would soon cover the face, so such growth may be false. As the precursor lands, a ligand already lets go of much of its hold on the metal, so its binding includes that, and its first barriers aren't those of the whole molecule. Whether a search finds such a form is partly chance, and can make similar precursors' binding differ by over 2 eV. The precursor's carbon has no sink in the model's main runs, so any that stays shuts the face, and limits the growth by assumption. A lack of deposition by the precursor alone, or a window's upper end, is therefore no sign that it's stable. In the other limit, if its carbon can also become graphite with no barrier, which may be too easy, the precursor alone first goes on depositing at 50 °C in rev-vdW-DF2. Only bare C atoms and chains become graphite, so any other fragments can jam the face, and delay that by over 100 K. Each functional takes free Co(Me-amd)2 at its own lowest spin, with 1 unpaired electron in rev-vdW-DF2, but 3 in r²SCAN+rVV10. On the face they all began from rev-vdW-DF2's spin, so one that favours another may bind it too weakly, by up to several tenths of an eV.", "rev-vdW-DF2": 323.0, "r²SCAN+rVV10": 423.0, "optB88-vdW": 323.0, "RPBE": 323.0}, {"member": "Co(acac)2", "note": "No temperature can be given in rev-vdW-DF2, r²SCAN+rVV10, optB88-vdW and RPBE. With shared crowding, 598 K. Any metal from the precursor by itself grows at this compound face's rates, though it would soon cover the face, so such growth may be false. The precursor's carbon has no sink in the model's main runs, so any that stays shuts the face, and limits the growth by assumption. A lack of deposition by the precursor alone, or a window's upper end, is therefore no sign that it's stable. In the other limit, if its carbon can also become graphite with no barrier, which may be too easy, the precursor alone still stops up to 650 °C in rev-vdW-DF2. Other residues, or fragments that don't reach bare C, can still shut the face, so that is no sign of stability either. Each functional takes free Co(acac)2 at its own lowest spin, with 1 unpaired electron in rev-vdW-DF2, but 3 in r²SCAN+rVV10. On the face they all began from rev-vdW-DF2's spin, so one that favours another may bind it too weakly, by up to several tenths of an eV."}, {"member": "Co(acac)3", "note": "No temperature can be given in RPBE. The precursor's carbon has no sink in the model's main runs, so any that stays shuts the face, and limits the growth by assumption. A lack of deposition by the precursor alone, or a window's upper end, is therefore no sign that it's stable. In the other limit, if its carbon can also become graphite with no barrier, which may be too easy, the precursor alone first goes on depositing at 325 °C in rev-vdW-DF2. Only bare C atoms and chains become graphite, so any other fragments can jam the face, and delay that by over 100 K.", "rev-vdW-DF2": 598.0, "r²SCAN+rVV10": 923.0, "optB88-vdW": 923.0}, {"member": "Co(iPr-amd)2", "note": "No temperature can be given in RPBE. Any metal from the precursor by itself grows at this compound face's rates, though it would soon cover the face, so such growth may be false. As the precursor lands, a ligand already lets go of much of its hold on the metal, so its binding includes that, and its first barriers aren't those of the whole molecule. Whether a search finds such a form is partly chance, and can make similar precursors' binding differ by over 2 eV. The precursor's carbon has no sink in the model's main runs, so any that stays shuts the face, and limits the growth by assumption. A lack of deposition by the precursor alone, or a window's upper end, is therefore no sign that it's stable. In the other limit, if its carbon can also become graphite with no barrier, which may be too easy, the precursor alone first goes on depositing at 100 °C in rev-vdW-DF2. Only bare C atoms and chains become graphite, so any other fragments can jam the face, and delay that by over 100 K. Each functional takes free Co(iPr-amd)2 at its own lowest spin, with 1 unpaired electron in rev-vdW-DF2, but 3 in r²SCAN+rVV10 and 3 in RPBE. On the face they all began from rev-vdW-DF2's spin, so one that favours another may bind it too weakly, by up to several tenths of an eV.", "rev-vdW-DF2": 373.0, "optB88-vdW": 598.0}, {"member": "Co(iPr-dad)2", "note": "No temperature can be given in RPBE. At 525 °C in optB88-vdW the deposit rises in step with the precursor's dose, though the precursor alone deposits almost nothing. That run has only the shared steps, and may crowd the precursor's own O, N or Si differently, so either result may be false. The precursor's carbon has no sink in the model's main runs, so any that stays shuts the face, and limits the growth by assumption. A lack of deposition by the precursor alone, or a window's upper end, is therefore no sign that it's stable. In the other limit, if its carbon can also become graphite with no barrier, which may be too easy, the precursor alone first goes on depositing at 275 °C in rev-vdW-DF2. Only bare C atoms and chains become graphite, so any other fragments can jam the face, and delay that by over 100 K.", "rev-vdW-DF2": 548.0, "r²SCAN+rVV10": 573.0, "optB88-vdW": 573.0}, {"member": "Co(tmeda)Cl2", "note": "Any metal from the precursor by itself grows at this compound face's rates, though it would soon cover the face, so such growth may be false. As the precursor lands, a ligand already lets go of much of its hold on the metal, so its binding includes that, and its first barriers aren't those of the whole molecule. Whether a search finds such a form is partly chance, and can make similar precursors' binding differ by over 2 eV. The precursor's carbon has no sink in the model's main runs, so any that stays shuts the face, and limits the growth by assumption. A lack of deposition by the precursor alone, or a window's upper end, is therefore no sign that it's stable. In the other limit, if its carbon can also become graphite with no barrier, which may be too easy, the precursor alone first goes on depositing at 525 °C in rev-vdW-DF2. Only bare C atoms and chains become graphite, so any other fragments can jam the face, and delay that by over 100 K.", "rev-vdW-DF2": 798.0, "r²SCAN+rVV10": 773.0, "optB88-vdW": 823.0, "RPBE": 873.0}, {"member": "Co2(CO)8", "note": "Perhaps lower in RPBE. Any metal from the precursor by itself grows at this compound face's rates, though it would soon cover the face, so such growth may be false. The precursor's carbon has no sink in the model's main runs, so any that stays shuts the face, and limits the growth by assumption. A lack of deposition by the precursor alone, or a window's upper end, is therefore no sign that it's stable. In the other limit, if its carbon can also become graphite with no barrier, which may be too easy, the precursor alone first goes on depositing at 125 °C in rev-vdW-DF2. Only bare C atoms and chains become graphite, so any other fragments can jam the face, and delay that by over 100 K.", "rev-vdW-DF2": 398.0, "r²SCAN+rVV10": 398.0, "optB88-vdW": 398.0, "RPBE": 323.0}, {"member": "CoCp(CO)2", "note": "Any metal from the precursor by itself grows at this compound face's rates, though it would soon cover the face, so such growth may be false. The precursor's carbon has no sink in the model's main runs, so any that stays shuts the face, and limits the growth by assumption. A lack of deposition by the precursor alone, or a window's upper end, is therefore no sign that it's stable. In the other limit, if its carbon can also become graphite with no barrier, which may be too easy, the precursor alone first goes on depositing at 425 °C in rev-vdW-DF2. Only bare C atoms and chains become graphite, so any other fragments can jam the face, and delay that by over 100 K.", "rev-vdW-DF2": 698.0, "r²SCAN+rVV10": 723.0, "optB88-vdW": 673.0, "RPBE": 598.0}, {"member": "CoCp2", "note": "With shared crowding, 648 K. Any metal from the precursor by itself grows at this compound face's rates, though it would soon cover the face, so such growth may be false. The precursor's carbon has no sink in the model's main runs, so any that stays shuts the face, and limits the growth by assumption. A lack of deposition by the precursor alone, or a window's upper end, is therefore no sign that it's stable. In the other limit, if its carbon can also become graphite with no barrier, which may be too easy, the precursor alone first goes on depositing at 400 °C in rev-vdW-DF2. Only bare C atoms and chains become graphite, so any other fragments can jam the face, and delay that by over 100 K.", "rev-vdW-DF2": 673.0, "r²SCAN+rVV10": 723.0, "optB88-vdW": 648.0, "RPBE": 923.0}]}, {"quantity": "the width of the film's window of self-limited growth up to 400 °C, in K (25 for each temperature in it)", "methods_and_checks": ["Our own mean-field simulations of thermal ALD on one face of the film, every 25 °C from 50 to 650 °C, with rate constants from plane-wave DFT: rev-vdW-DF2's structures and vibrations, and each functional's single points. Doses are 10 Pa of the precursor for 2 s and 100 Pa of each co-reactant for 10 s. optB88-vdW is close kin to rev-vdW-DF2, and RPBE has no dispersion, which can give a molecule a false barrier to landing. The model has only the film's own surface and buries free carbon only where a quantity says so, so it can miss the decomposition that ends a real window. It assumes that by-products never return, so that an uphill cycle can run, that a dose of Si or B limits itself, and that just one layer of a compound film can react in a cycle, and mixes freely. It also assumes that H and a co-reactant's own species don't crowd the precursor's, though in DFT's layers they do. Many windows rest on that, so a note gives rev-vdW-DF2's value with shared crowding where it differs. Each cycle has its own list of steps, whose choice can change a carbon-bearing precursor's growth hundreds of times, and decide whether there is any. A full layer can jam, since a step's products need their whole size in it, which can give a false lack of growth. Growth can be very sensitive to those sizes: making one residue 7% smaller cut one cycle's a hundredfold, and giving fragments that differ only in H their own sizes, in place of one, moved some onsets by over 200 K, in several functionals alike. Growth counts as the film's where it's near its composition, the precursor doesn't go on depositing with its residues, and no one foreign solid stays favoured, with over one atom a nm² of its foreign elements on the face, through all the doses (in unlimited growth, the precursor's) of the last cycle, or of most of the last ones where they swing. One usually is after some dose, so a real film may be impure. Growth doesn't count as self-limited where a longer dose of the precursor, or of a co-reactant with Al or Zn, was found to raise the deposit steeply, to several layers. All four functionals put every checked deposition from a halide, a carbonyl or RuO4 too far uphill, by about half of its enthalpy's mean size, so a lack of growth, or etching, may be false even where they agree. This model missed our pass mark against published processes (70% of each outcome right, and temperatures within 50 K, better than guessing their median and 75% in order). So did an earlier version, whose cases guided its changes. It ran at its own doses, on flat faces, and is fitted to no case, but wasn't built blind to any. Growth counted, self-limited or not, at any temperature that the paper tried, unless one foreign solid stayed favoured. The figures are rev-vdW-DF2's. Its new cases are too few for a pass. Of 6 processes that grew the metal, it grew it in 3, but all of those are just old cases with one more dose. In 6 that grew an oxide or a nitride, it grew no metal, but nothing else either. For 7 precursors, its temperatures of decomposition were a mean 219 K from the published ones (42% of the absolute temperature; +162 K with its sign), or 120 K (23%; +40 K) if their carbon can become graphite, against 85 K for guessing their median. Many of the published ones are only upper bounds, and one is disputed. On the old cases, which are no test of the changes, it grew the metal in 19 of the 24 that did (RPBE in 4, and rev-vdW-DF2 in 2 if every adsorbate crowds every other), and wrongly in 3 of the 11 that didn't. It was off by 78 K (16%; +58 K) in 18 lowest reported temperatures of growth, against 47 K for guessing, and by 267 K (50%; +255 K) in 8 of decomposition, or 126 K (24%; +37 K) with graphite, against 86 K. Temperatures outside 50 to 650 °C count as those ends, and without graphite 9 of the 15 precursors didn't decompose below 650 °C. Most of the processes that grew the metal burn the ligands of Ru, Rh or Ir, and none confirms the model's growth from a chloride, or of a silicide or an aluminide. The model also missed our pass mark on published processes for Co, Cu, Ni, Pt, W and four nitrides, with no silicide or aluminide among them. They were listed beforehand, but the model was then changed after runs on closely related cycles, and a few weren't calculated. In rev-vdW-DF2 it grew the metal in 13 of 15 that did (7 if every adsorbate crowds every other, and 4 in RPBE), though two of those were only a Cu precursor's own decomposition. The count stayed at 13 until more of nitrogen's steps were added, which made it 14, but that came after these results had been seen, so the gain is no test. It grew the metal in just 2 of 12 more that had been set aside as poorer tests. It grew a conducting nitride in 2 of 10 that did, and only from 450 °C. Of 28 that gave an oxide, another nitride or nothing, it wrongly grew the conductor in 11 (4 with that crowding), and nothing in 14. With O₂ or O₃ as the only co-reactant, all 12 processes of Co, Cu, Ni and W really gave oxides, but it gave the metal in 7. It was off by a mean 122 K (23% of the absolute temperature; +89 K with its sign) in 11 lowest reported temperatures of growth, most of all on the nitrides, against 79 K for guessing their median. In 11 temperatures of decomposition, many only bounds and none on Cu or Ni, it was off by 264 K (51%; +264 K), or 135 K (26%; +84 K) with graphite, against 66 K. Those figures count as 650 °C the 2 that didn't grow below that, and the 7 that didn't decompose (1 with graphite)."], "members": [{"member": "Co(CH2CHCH2)(CO)3", "note": "Any metal from the precursor by itself grows at this compound face's rates, though it would soon cover the face, so such growth may be false. At 250 °C in rev-vdW-DF2 the deposit rises in step with the precursor's dose, though the precursor alone deposits almost nothing. That run has only the shared steps, and may crowd the precursor's own O, N or Si differently, so either result may be false. The precursor's carbon has no sink in the model's main runs, so any that stays shuts the face, and limits the growth by assumption. A lack of deposition by the precursor alone, or a window's upper end, is therefore no sign that it's stable. In the other limit, if its carbon can also become graphite with no barrier, which may be too easy, the precursor alone first goes on depositing at 200 °C in rev-vdW-DF2. Only bare C atoms and chains become graphite, so any other fragments can jam the face, and delay that by over 100 K. Growth counts as self-limited at 375 to 650 °C in RPBE, though it's unlimited at a lower temperature. Only thresholds tell the two apart, so it may still rise in step with the dose.", "rev-vdW-DF2": 0.0, "r²SCAN+rVV10": 0.0, "optB88-vdW": 0.0, "RPBE": 0.0}, {"member": "Co(CO)3(NO)", "note": "Any metal from the precursor by itself grows at this compound face's rates, though it would soon cover the face, so such growth may be false. The precursor's carbon has no sink in the model's main runs, so any that stays shuts the face, and limits the growth by assumption. A lack of deposition by the precursor alone, or a window's upper end, is therefore no sign that it's stable. In the other limit, if its carbon can also become graphite with no barrier, which may be too easy, the precursor alone first goes on depositing at 200 °C in rev-vdW-DF2. Only bare C atoms and chains become graphite, so any other fragments can jam the face, and delay that by over 100 K. Growth counts as self-limited at 250 to 525 °C in RPBE, though it's unlimited at a lower temperature. Only thresholds tell the two apart, so it may still rise in step with the dose. Growth counts as self-limited at 525 to 600 °C in optB88-vdW, but may not be saturated, since at up to 100 K less the deposit rises steeply with a longer dose. At 200 °C in rev-vdW-DF2; 250 °C in optB88-vdW the cycles don't settle, but swing, and their mean is given. Such swings need the model's uniform layer, and may not be real. In rev-vdW-DF2 at 300 to 400 °C a dose converts or removes nearly all of the main solid in the one layer within reach, so with a deeper reach it might go on. Near or below the simulated amounts of O*, DFT's layers rebuild the face or react, so their saturation is unsure, and a real face may go on reacting.", "rev-vdW-DF2": 0.0, "r²SCAN+rVV10": 0.0, "optB88-vdW": 0.0, "RPBE": 0.0}, {"member": "Co(Me-amd)2", "note": "Any metal from the precursor by itself grows at this compound face's rates, though it would soon cover the face, so such growth may be false. As the precursor lands, a ligand already lets go of much of its hold on the metal, so its binding includes that, and its first barriers aren't those of the whole molecule. Whether a search finds such a form is partly chance, and can make similar precursors' binding differ by over 2 eV. The precursor's carbon has no sink in the model's main runs, so any that stays shuts the face, and limits the growth by assumption. A lack of deposition by the precursor alone, or a window's upper end, is therefore no sign that it's stable. In the other limit, if its carbon can also become graphite with no barrier, which may be too easy, the precursor alone first goes on depositing at 50 °C in rev-vdW-DF2. Only bare C atoms and chains become graphite, so any other fragments can jam the face, and delay that by over 100 K. CoCl2 leaves as fast as its vapour pressure in the model allows at 175 °C in rev-vdW-DF2; 275 °C in r²SCAN+rVV10; 200 to 225 °C in optB88-vdW. That rate is an upper bound, and the pressure can be several powers of ten off, so any etching, onset or end of growth there is unsure. Each functional takes free Co(Me-amd)2 at its own lowest spin, with 1 unpaired electron in rev-vdW-DF2, but 3 in r²SCAN+rVV10. On the face they all began from rev-vdW-DF2's spin, so one that favours another may bind it too weakly, by up to several tenths of an eV. In rev-vdW-DF2 at 200 °C a dose converts or removes nearly all of the main solid in the one layer within reach, so with a deeper reach it might go on.", "rev-vdW-DF2": 0.0, "r²SCAN+rVV10": 0.0, "optB88-vdW": 0.0, "RPBE": 0.0}, {"member": "Co(acac)2", "note": "Any metal from the precursor by itself grows at this compound face's rates, though it would soon cover the face, so such growth may be false. The precursor's carbon has no sink in the model's main runs, so any that stays shuts the face, and limits the growth by assumption. A lack of deposition by the precursor alone, or a window's upper end, is therefore no sign that it's stable. In the other limit, if its carbon can also become graphite with no barrier, which may be too easy, the precursor alone still stops up to 650 °C in rev-vdW-DF2. Other residues, or fragments that don't reach bare C, can still shut the face, so that is no sign of stability either. Each functional takes free Co(acac)2 at its own lowest spin, with 1 unpaired electron in rev-vdW-DF2, but 3 in r²SCAN+rVV10. On the face they all began from rev-vdW-DF2's spin, so one that favours another may bind it too weakly, by up to several tenths of an eV.", "rev-vdW-DF2": 0.0, "r²SCAN+rVV10": 0.0, "optB88-vdW": 0.0, "RPBE": 0.0}, {"member": "Co(acac)3", "note": "The precursor's carbon has no sink in the model's main runs, so any that stays shuts the face, and limits the growth by assumption. A lack of deposition by the precursor alone, or a window's upper end, is therefore no sign that it's stable. In the other limit, if its carbon can also become graphite with no barrier, which may be too easy, the precursor alone first goes on depositing at 325 °C in rev-vdW-DF2. Only bare C atoms and chains become graphite, so any other fragments can jam the face, and delay that by over 100 K.", "rev-vdW-DF2": 0.0, "r²SCAN+rVV10": 0.0, "optB88-vdW": 0.0, "RPBE": 0.0}, {"member": "Co(iPr-amd)2", "note": "Any metal from the precursor by itself grows at this compound face's rates, though it would soon cover the face, so such growth may be false. As the precursor lands, a ligand already lets go of much of its hold on the metal, so its binding includes that, and its first barriers aren't those of the whole molecule. Whether a search finds such a form is partly chance, and can make similar precursors' binding differ by over 2 eV. The precursor's carbon has no sink in the model's main runs, so any that stays shuts the face, and limits the growth by assumption. A lack of deposition by the precursor alone, or a window's upper end, is therefore no sign that it's stable. In the other limit, if its carbon can also become graphite with no barrier, which may be too easy, the precursor alone first goes on depositing at 100 °C in rev-vdW-DF2. Only bare C atoms and chains become graphite, so any other fragments can jam the face, and delay that by over 100 K. Each functional takes free Co(iPr-amd)2 at its own lowest spin, with 1 unpaired electron in rev-vdW-DF2, but 3 in r²SCAN+rVV10 and 3 in RPBE. On the face they all began from rev-vdW-DF2's spin, so one that favours another may bind it too weakly, by up to several tenths of an eV.", "rev-vdW-DF2": 0.0, "r²SCAN+rVV10": 0.0, "optB88-vdW": 0.0, "RPBE": 0.0}, {"member": "Co(iPr-dad)2", "note": "At 525 °C in optB88-vdW the deposit rises in step with the precursor's dose, though the precursor alone deposits almost nothing. That run has only the shared steps, and may crowd the precursor's own O, N or Si differently, so either result may be false. The precursor's carbon has no sink in the model's main runs, so any that stays shuts the face, and limits the growth by assumption. A lack of deposition by the precursor alone, or a window's upper end, is therefore no sign that it's stable. In the other limit, if its carbon can also become graphite with no barrier, which may be too easy, the precursor alone first goes on depositing at 275 °C in rev-vdW-DF2. Only bare C atoms and chains become graphite, so any other fragments can jam the face, and delay that by over 100 K. Growth counts as self-limited at 575 to 600 °C in optB88-vdW, but may not be saturated, since at up to 100 K less the deposit rises steeply with a longer dose.", "rev-vdW-DF2": 0.0, "r²SCAN+rVV10": 0.0, "optB88-vdW": 0.0, "RPBE": 0.0}, {"member": "Co(tmeda)Cl2", "note": "Any metal from the precursor by itself grows at this compound face's rates, though it would soon cover the face, so such growth may be false. As the precursor lands, a ligand already lets go of much of its hold on the metal, so its binding includes that, and its first barriers aren't those of the whole molecule. Whether a search finds such a form is partly chance, and can make similar precursors' binding differ by over 2 eV. The precursor's carbon has no sink in the model's main runs, so any that stays shuts the face, and limits the growth by assumption. A lack of deposition by the precursor alone, or a window's upper end, is therefore no sign that it's stable. In the other limit, if its carbon can also become graphite with no barrier, which may be too easy, the precursor alone first goes on depositing at 525 °C in rev-vdW-DF2. Only bare C atoms and chains become graphite, so any other fragments can jam the face, and delay that by over 100 K. In rev-vdW-DF2 at 250 to 400 °C a dose converts or removes nearly all of the main solid in the one layer within reach, so with a deeper reach it might go on.", "rev-vdW-DF2": 0.0, "r²SCAN+rVV10": 0.0, "optB88-vdW": 0.0, "RPBE": 0.0}, {"member": "Co2(CO)8", "note": "Any metal from the precursor by itself grows at this compound face's rates, though it would soon cover the face, so such growth may be false. The precursor's carbon has no sink in the model's main runs, so any that stays shuts the face, and limits the growth by assumption. A lack of deposition by the precursor alone, or a window's upper end, is therefore no sign that it's stable. In the other limit, if its carbon can also become graphite with no barrier, which may be too easy, the precursor alone first goes on depositing at 125 °C in rev-vdW-DF2. Only bare C atoms and chains become graphite, so any other fragments can jam the face, and delay that by over 100 K. CoCl2 leaves as fast as its vapour pressure in the model allows at 275 °C in r²SCAN+rVV10. That rate is an upper bound, and the pressure can be several powers of ten off, so any etching, onset or end of growth there is unsure.", "rev-vdW-DF2": 0.0, "r²SCAN+rVV10": 0.0, "optB88-vdW": 0.0, "RPBE": 0.0}, {"member": "CoCl2", "note": "For this halide the functionals may err downhill. rev-vdW-DF2's enthalpy of 1/2 [CoCl2]2(g) → Co(s) + Cl2(g) at 25 °C is 0.99 eV, 40% under ωB97M-V's 1.66 (which uses the metal's measured sublimation), and optB88-vdW's is near it. So their growth, above all by the precursor alone, may be false or begin too cold. Any metal from the precursor by itself grows at this compound face's rates, though it would soon cover the face, so such growth may be false. In rev-vdW-DF2 CoCl2's dose is over 10,000 times its vapour pressure at 50 to 225 °C, so it would probably just condense there. The model doesn't let it, so any growth there may be false. In rev-vdW-DF2 at 225 to 400 °C a dose converts or removes nearly all of the main solid in the one layer within reach, so with a deeper reach it might go on.", "rev-vdW-DF2": 0.0, "r²SCAN+rVV10": 0.0, "optB88-vdW": 0.0, "RPBE": 0.0}, {"member": "CoCp(CO)2", "note": "Any metal from the precursor by itself grows at this compound face's rates, though it would soon cover the face, so such growth may be false. The precursor's carbon has no sink in the model's main runs, so any that stays shuts the face, and limits the growth by assumption. A lack of deposition by the precursor alone, or a window's upper end, is therefore no sign that it's stable. In the other limit, if its carbon can also become graphite with no barrier, which may be too easy, the precursor alone first goes on depositing at 425 °C in rev-vdW-DF2. Only bare C atoms and chains become graphite, so any other fragments can jam the face, and delay that by over 100 K. ", "rev-vdW-DF2": 0.0, "r²SCAN+rVV10": 0.0, "optB88-vdW": 0.0, "RPBE": 0.0}, {"member": "CoCp2", "note": "Any metal from the precursor by itself grows at this compound face's rates, though it would soon cover the face, so such growth may be false. The precursor's carbon has no sink in the model's main runs, so any that stays shuts the face, and limits the growth by assumption. A lack of deposition by the precursor alone, or a window's upper end, is therefore no sign that it's stable. In the other limit, if its carbon can also become graphite with no barrier, which may be too easy, the precursor alone first goes on depositing at 400 °C in rev-vdW-DF2. Only bare C atoms and chains become graphite, so any other fragments can jam the face, and delay that by over 100 K. ", "rev-vdW-DF2": 0.0, "r²SCAN+rVV10": 0.0, "optB88-vdW": 0.0, "RPBE": 0.0}, {"member": "CoH(PF3)4", "note": "Any metal from the precursor by itself grows at this compound face's rates, though it would soon cover the face, so such growth may be false.", "rev-vdW-DF2": 0.0, "r²SCAN+rVV10": 0.0, "optB88-vdW": 0.0, "RPBE": 0.0}], "agreement": {"margin": 25.0, "all methods but RPBE": {"on_each_member's_sign": {"agree": 0, "disagree": 0, "too_close_to_tell": 13}, "on_each_pair's_order": {"agree": 0, "disagree": 0, "too_close_to_tell": 78}}, "all methods": {"on_each_member's_sign": {"agree": 0, "disagree": 0, "too_close_to_tell": 13}, "on_each_pair's_order": {"agree": 0, "disagree": 0, "too_close_to_tell": 78}}, "r²SCAN+rVV10 against rev-vdW-DF2": {"on_each_member's_sign": {"agree": 0, "disagree": 0, "too_close_to_tell": 13}, "on_each_pair's_order": {"agree": 0, "disagree": 0, "too_close_to_tell": 78}, "mean_difference": 0.0, "mean_absolute_difference_as_percent_of_the_mean_size": null, "mean_absolute_difference_in_changes_between_members_as_percent_of_their_mean_size": null}, "optB88-vdW against rev-vdW-DF2": {"on_each_member's_sign": {"agree": 0, "disagree": 0, "too_close_to_tell": 13}, "on_each_pair's_order": {"agree": 0, "disagree": 0, "too_close_to_tell": 78}, "mean_difference": 0.0, "mean_absolute_difference_as_percent_of_the_mean_size": null, "mean_absolute_difference_in_changes_between_members_as_percent_of_their_mean_size": null}, "RPBE against rev-vdW-DF2": {"on_each_member's_sign": {"agree": 0, "disagree": 0, "too_close_to_tell": 13}, "on_each_pair's_order": {"agree": 0, "disagree": 0, "too_close_to_tell": 78}, "mean_difference": 0.0, "mean_absolute_difference_as_percent_of_the_mean_size": null, "mean_absolute_difference_in_changes_between_members_as_percent_of_their_mean_size": null}}}]}